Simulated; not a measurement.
{"material": "Pnma YCuS₂(100) on F-43m GaSb(100)", "family": "junctions of semiconductors and insulators", "design": {"substrate": "GaSb", "film": "YCuS2", "fit": 1}, "method": "One abrupt interface between two stoichiometric slabs in vacuum, at 0 K, with the film strained to the substrate. Indices are on the axes of each space group's standard setting. Each crystal was relaxed beforehand in r²SCAN+rVV10 in VASP. The learned potential PET-MAD ranked its faces and endings, and with D3 chose the arrangement, and but for magnetic metals and some other magnets set the film's thinning and inner displacements and each slab's far face, which DFT holds as they are. r²SCAN+rVV10 in our DFT code (PAW, 480 eV, dipole correction) relaxed up to 6 Å on each side of the interface, and the same atoms of each slab alone, for up to three pairs of endings. The values are those of the pair with the highest work of separation less the cost of its two cuts, which is the potential's less what the bare slabs gain in DFT. That pair's bare substrate is then looked up in a table, made once beforehand, of the slabs that this library's calculations relaxed for the same cut of that face. The lowest in the same cell and on the same k-mesh is taken, unless one on another mesh, or in a smaller cell that tiles this one, is clearly lower. Any with more paired anions is passed over. The table's slab is run as it stands, in this cell and on this k-mesh, and here it's 0.34 J/m² lower than the search's own. So the work of separation, the substrate's bare levels and the dipole are that slab's. The bare film is the search's own, and may not be its lowest. The field that carries the joined cell's band edges to the interface is still fitted with the search's own slab. Band edges are those of the unstrained bulk crystals in HSE06, plus any spin–orbit shift, lined up by the atoms' potentials in each slab's middle, and followed to the interface along any field there. The spin–orbit shifts of GaSb and YCuS₂ are from r²SCAN in VASP.", "check_against_measurements": {"summary": "The valence offsets were compared with published measurements on 103 pairs, whatever face was measured, and the conduction offsets on 40, many of them derived from measured gaps. They were 0.91 and 0.93 eV off (root mean square). Half of the valence offsets were within 0.38 eV, but 19 missed by over 1 eV, and the worst by 3.9 eV. Sorted afterwards, those with a face that is said to be made neutral by a partly filled plane, or with a warning of a field, did no better than predicting no change, and those with a gap of over 6 eV were about 1.2 eV off. The work and the dipole are unchecked. About a fifth of the library was added after this comparison: most of its magnets, ordered alloys and semimetals, every crystal of over 24 atoms, and those with Pr, Nd or a noble gas.", "properties": {"valence offset": {"bar": "missed, with a mean error in a change of 0.92 eV, against a bar of 0.35 and 1.76 for predicting no change", "least_change_taken_as_resolved": "0.95 eV"}, "conduction offset": {"bar": "missed, with a mean error in a change of 0.70 eV, against a bar of 0.35 and 1.42 for predicting no change", "least_change_taken_as_resolved": "0.95 eV"}}}, "known_limit": "Our DFT code often warns that a k-mesh, which is shifted off Γ, lacks the crystal's symmetry. For 107 bulk crystals with that warning, the HSE06 gaps were within 0.1 eV of VASP's. Its effect on the slabs is untested.", "warnings": ["Nothing tests how far the two crystals would react in time, or whether this interface could be grown. Other faces, endings or oxygen contents can give very different values."], "caution": "Some of these results are doubtful; see the notes after them.", "substrate": {"formula": "GaSb", "space_group": "F-43m", "lattice_lengths_A": [6.11, 6.11, 6.11], "face": "(100)", "cells_in_the_ending": 2, "outer_planes_before_relaxing": "Sb, Ga₂ at 1.5 Å", "on_the_relaxed_bare_face": "each element's outermost atom lies at a depth of 0.0 Å for Sb and 0.8 Å for Ga", "hse06_gap_eV": 0.61, "r2scan_rvv10_gap_without_spin_orbit_coupling_eV": 0.49, "spin_orbit_coupling_included": true, "bare_ionisation_energy_eV": null, "bare_electron_affinity_eV": null}, "film": {"formula": "YCuS2", "space_group": "Pnma", "lattice_lengths_A": [13.398, 3.93, 6.229], "face": "(100)", "cells_in_the_ending": 1, "outer_planes_before_relaxing": "S, Y at 0.9 Å, CuS at 2.2 Å", "on_the_relaxed_bare_face": "each element's outermost atom lies at a depth of 0.0 Å for S, 1.1 Å for Y and 2.0 Å for Cu", "note": "The lattice lengths are the unstrained crystal's, and the bare levels the strained film's.", "hse06_gap_eV": 2.65, "r2scan_rvv10_gap_without_spin_orbit_coupling_eV": 1.89, "spin_orbit_coupling_included": true, "bare_ionisation_energy_eV": 6.21, "bare_electron_affinity_eV": 3.57}, "fit": "3 cells of YCuS₂(100) on 4 of GaSb(100), with [001] along [001], in 74.7 Å² and 136 atoms; the film is strained by +3.6% and −1.9% in the plane and −0.4% along its normal", "values": {"valence_offset_eV": -1.65, "conduction_offset_eV": 0.38, "work_of_separation_J_per_m2": 0.61, "shortest_distance_across_A": 2.34, "interface_dipole_eV": null, "alignment": "straddling (type I), with the lower conduction edge in GaSb and the higher valence edge in GaSb"}, "standard_errors": {}, "definitions": {"valence_offset_eV": "The film's valence edge less the substrate's.", "conduction_offset_eV": "The film's conduction edge less the substrate's.", "work_of_separation_J_per_m2": "The energy to part the interface into two relaxed slabs, with the film still strained.", "shortest_distance_across_A": "The shortest distance between an atom of the substrate and one of the film.", "interface_dipole_eV": "How far joining raises the film's levels against the substrate's, from where a common vacuum level puts them."}, "search": ["the learned potential PET-MAD, with D3's dispersion, relaxed 32 placings of 2 pairs of endings, and has a work of separation of 0.81 J/m² for this one, against its own bare slabs", "GaSb(100) is made neutral by a partly filled outer plane, and ends, before relaxing and in 2 cells of its face, in Sb, Ga₂ at 1.5 Å", "YCuS₂ ends, before relaxing and in one cell of its face, in S, Y at 0.9 Å, CuS at 2.2 Å"], "other_endings": null, "bonding": "shortest distance across 2.34 Å (S–Ga, the film's atom first); contacts within 1.17 times their covalent radii and 0.7 Å of both atoms' shortest: S–Ga 4.0 per nm² at 2.34–2.40 Å, S–Sb 1.3 per nm² at 2.52 Å, Cu–Sb 4.0 per nm² at 2.55–2.61 Å, Y–Ga 1.3 per nm² at 3.08 Å, Y–Sb 1.3 per nm² at 3.11 Å", "structure": {"cell_A": [[4.32, 4.32, 0.0], [-8.64, 8.64, 0.0], [0.0, 0.0, 57.6]], "symbols": "Sb Ga Ga Sb Sb Ga Ga Sb Sb Ga Ga Sb Sb Ga Ga Sb Sb Ga Ga Sb Sb Ga Ga Sb Sb Ga Ga Sb Sb Ga Ga Sb Sb Ga Ga Sb Sb Ga Ga Sb Sb Ga Ga Sb Sb Ga Ga Sb Sb Ga Ga Sb Sb Ga Ga Sb Sb Ga Ga Sb Sb Ga Ga Sb S Y Cu S S Cu Y S S Y Cu S S Cu Y S S Y Cu S S Cu Y S S Y Cu S S Cu Y S S Y Cu S S Cu Y S S Y Cu S S Cu Y S S Y Cu S S Cu Y S S Y Cu S S Cu Y S S Y Cu S S Cu Y S", "substrate_atoms": 64, "positions_from_the_learned_potential_A": [[2.07, 4.32, 6.62], [-2.16, 7.05, 8.61], [2.17, 5.9, 8.61], [0.0, 2.16, 10.03], [0.0, 6.49, 10.03], [-8.62, 8.64, 11.58], [-0.02, 4.33, 11.57], [2.16, 4.32, 13.11], [-2.16, 4.32, 13.11], [2.16, 2.16, 14.64], [2.16, 6.48, 14.64], [-0.0, 2.16, 16.17], [-0.0, 6.48, 16.17], [-4.32, 4.32, 17.69], [0.0, 4.32, 17.69], [2.16, 4.32, 19.22], [-2.16, 4.32, 19.22], [2.16, 2.16, 20.75], [-2.16, 2.16, 20.75], [0.0, 2.16, 22.28], [-0.0, 6.48, 22.28], [-4.32, 4.32, 23.8], [0.0, 4.32, 23.8], [2.16, 4.32, 25.33], [-2.16, 4.32, 25.33], [-2.25, 6.49, 26.92], [2.07, 6.5, 26.79], [-0.02, 2.24, 28.14], [-0.02, 6.5, 28.38], [4.09, 4.4, 29.55], [0.2, 4.29, 29.78], [-1.73, 3.84, 31.46], [-2.25, 8.64, 6.62], [2.16, 2.73, 8.61], [-2.15, 10.22, 8.61], [-4.32, 6.48, 10.03], [-4.32, 10.81, 10.03], [-4.3, 4.32, 11.58], [-4.34, 8.65, 11.57], [-2.16, 8.64, 13.11], [-6.48, 8.64, 13.11], [-2.16, 6.48, 14.64], [-2.16, 10.8, 14.64], [-4.32, 6.48, 16.17], [-4.32, 10.8, 16.17], [0.0, 0.0, 17.69], [-4.32, 8.64, 17.69], [-2.16, 8.64, 19.22], [-6.48, 8.64, 19.22], [-2.16, 6.48, 20.75], [-6.48, 6.48, 20.75], [-4.32, 6.48, 22.28], [-4.32, 10.8, 22.28], [0.0, 0.0, 23.8], [-4.32, 8.64, 23.8], [-2.16, 8.64, 25.33], [-6.48, 8.64, 25.33], [-6.4, 10.78, 26.82], [-2.15, 10.79, 26.93], [-4.35, 6.55, 28.59], [-4.34, 10.67, 28.46], [-3.86, 4.28, 29.92], [-4.21, 8.67, 30.41], [-6.93, 9.25, 31.2], [1.89, 2.12, 50.98], [-4.41, 10.21, 49.93], [1.27, 1.49, 48.89], [3.95, 4.18, 48.76], [-5.39, 9.23, 47.69], [-7.03, 7.6, 47.65], [2.88, 3.1, 46.45], [-3.3, 11.33, 45.52], [1.74, 1.97, 44.29], [-6.5, 8.14, 43.36], [2.36, 2.59, 42.18], [3.99, 4.21, 42.07], [-5.4, 9.23, 41.06], [-3.77, 10.86, 40.95], [0.77, 0.98, 39.78], [-3.14, 11.48, 38.85], [1.9, 2.11, 37.61], [-4.27, 10.35, 36.76], [1.24, 1.48, 35.53], [3.97, 4.16, 35.44], [-5.37, 9.25, 34.45], [-7.01, 7.57, 34.55], [2.92, 2.99, 33.25], [-3.17, 11.43, 32.36], [-0.99, 5.0, 50.98], [1.35, 4.45, 49.93], [-1.61, 4.37, 48.89], [1.07, 7.06, 48.76], [0.37, 3.47, 47.69], [-1.27, 1.84, 47.65], [-0.0, 5.98, 46.45], [2.46, 5.57, 45.52], [-1.14, 4.85, 44.29], [-0.74, 2.38, 43.36], [-0.52, 5.47, 42.18], [1.11, 7.09, 42.07], [0.36, 3.47, 41.06], [1.99, 5.1, 40.95], [-2.11, 3.86, 39.78], [2.62, 5.72, 38.85], [-0.98, 4.99, 37.61], [1.52, 4.61, 36.67], [-1.39, 3.86, 35.71], [1.02, 7.05, 35.27], [0.44, 3.42, 34.37], [0.15, 2.3, 32.35], [-0.25, 5.96, 33.13], [2.21, 4.36, 31.0], [-3.87, 7.88, 50.98], [-1.53, 7.33, 49.93], [-4.49, 7.25, 48.89], [-1.81, 9.94, 48.76], [-2.51, 6.35, 47.69], [-4.15, 4.72, 47.65], [-2.88, 8.86, 46.45], [-0.42, 8.45, 45.52], [-4.02, 7.73, 44.29], [-3.62, 5.26, 43.36], [-3.4, 8.35, 42.18], [-1.77, 9.97, 42.07], [-2.52, 6.35, 41.06], [-0.89, 7.98, 40.95], [-4.99, 6.74, 39.78], [-0.26, 8.6, 38.85], [-3.86, 7.87, 37.61], [-1.39, 7.5, 36.69], [-4.5, 7.21, 35.55], [-1.83, 9.95, 35.48], [-2.61, 6.46, 34.38], [-3.21, 4.4, 33.59], [-2.93, 8.91, 33.21], [-0.65, 8.38, 32.02]], "relaxed_positions_A": [[2.07, 4.32, 6.62], [-2.16, 7.05, 8.61], [2.17, 5.9, 8.61], [0.0, 2.16, 10.03], [0.0, 6.49, 10.03], [-8.62, 8.64, 11.58], [-0.02, 4.33, 11.57], [2.16, 4.32, 13.11], [-2.16, 4.32, 13.11], [2.16, 2.16, 14.64], [2.16, 6.48, 14.64], [0.0, 2.16, 16.17], [0.0, 6.48, 16.17], [-4.32, 4.32, 17.69], [0.0, 4.32, 17.69], [2.16, 4.32, 19.22], [-2.16, 4.32, 19.22], [2.16, 2.16, 20.75], [-2.16, 2.16, 20.75], [0.0, 2.16, 22.28], [0.0, 6.48, 22.28], [-4.32, 4.32, 23.8], [0.0, 4.32, 23.8], [2.16, 4.32, 25.33], [-2.16, 4.32, 25.33], [-2.26, 6.49, 26.91], [2.06, 6.5, 26.78], [-0.03, 2.23, 28.14], [-0.02, 6.51, 28.39], [4.12, 4.4, 29.58], [0.21, 4.28, 29.77], [-1.72, 3.8, 31.46], [-2.25, 8.64, 6.62], [2.16, 2.73, 8.61], [-2.15, 10.22, 8.61], [-4.32, 6.48, 10.03], [-4.32, 10.81, 10.03], [-4.3, 4.32, 11.58], [-4.34, 8.65, 11.57], [-2.16, 8.64, 13.11], [-6.48, 8.64, 13.11], [-2.16, 6.48, 14.64], [-2.16, 10.8, 14.64], [-4.32, 6.48, 16.17], [-4.32, 10.8, 16.17], [0.0, 0.0, 17.69], [-4.32, 8.64, 17.69], [-2.16, 8.64, 19.22], [-6.48, 8.64, 19.22], [-2.16, 6.48, 20.75], [-6.48, 6.48, 20.75], [-4.32, 6.48, 22.28], [-4.32, 10.8, 22.28], [0.0, 0.0, 23.8], [-4.32, 8.64, 23.8], [-2.16, 8.64, 25.33], [-6.48, 8.64, 25.33], [-6.4, 10.78, 26.82], [-2.15, 10.78, 26.93], [-4.35, 6.55, 28.58], [-4.33, 10.67, 28.47], [-3.83, 4.28, 29.92], [-4.15, 8.66, 30.39], [-6.89, 9.31, 31.21], [1.89, 2.13, 50.99], [-4.41, 10.22, 49.94], [1.27, 1.51, 48.9], [3.95, 4.19, 48.77], [-5.39, 9.25, 47.7], [-7.03, 7.61, 47.66], [2.88, 3.12, 46.46], [-3.3, 11.34, 45.53], [1.74, 1.98, 44.3], [-6.49, 8.15, 43.37], [2.36, 2.6, 42.19], [3.99, 4.23, 42.08], [-5.4, 9.24, 41.07], [-3.76, 10.87, 40.96], [0.77, 1.0, 39.79], [-3.14, 11.49, 38.86], [1.9, 2.13, 37.62], [-4.27, 10.36, 36.75], [1.26, 1.5, 35.53], [3.98, 4.18, 35.44], [-5.37, 9.26, 34.46], [-6.99, 7.58, 34.53], [2.94, 3.01, 33.23], [-3.15, 11.46, 32.35], [-0.99, 5.01, 50.99], [1.35, 4.46, 49.94], [-1.61, 4.39, 48.9], [1.07, 7.07, 48.77], [0.37, 3.49, 47.7], [-1.27, 1.85, 47.66], [-0.0, 6.0, 46.46], [2.46, 5.58, 45.53], [-1.14, 4.86, 44.3], [-0.73, 2.39, 43.37], [-0.52, 5.48, 42.19], [1.11, 7.11, 42.08], [0.36, 3.48, 41.07], [2.0, 5.11, 40.96], [-2.11, 3.88, 39.79], [2.62, 5.73, 38.86], [-0.98, 5.01, 37.62], [1.53, 4.62, 36.66], [-1.39, 3.91, 35.69], [1.03, 7.06, 35.27], [0.44, 3.44, 34.36], [0.15, 2.27, 32.39], [-0.25, 5.99, 33.12], [2.21, 4.34, 30.99], [-3.87, 7.89, 50.99], [-1.53, 7.34, 49.94], [-4.49, 7.27, 48.9], [-1.81, 9.95, 48.77], [-2.51, 6.37, 47.7], [-4.15, 4.73, 47.66], [-2.88, 8.88, 46.46], [-0.42, 8.46, 45.53], [-4.02, 7.74, 44.3], [-3.61, 5.27, 43.37], [-3.4, 8.36, 42.19], [-1.77, 9.99, 42.08], [-2.52, 6.36, 41.07], [-0.88, 7.99, 40.96], [-4.99, 6.76, 39.79], [-0.26, 8.61, 38.86], [-3.86, 7.89, 37.62], [-1.39, 7.51, 36.68], [-4.49, 7.23, 35.55], [-1.82, 9.96, 35.49], [-2.61, 6.48, 34.38], [-3.16, 4.41, 33.56], [-2.93, 8.93, 33.21], [-0.65, 8.39, 32.02]], "largest_force_eV_per_A": 0.026}, "notes_on_the_results": {"warnings": ["Alone, the slab of GaSb has states deep in its gap, as a face that isn't fully reconstructed does. Its bare levels, the dipole and the work may therefore be far from a real surface's, and so may the line-up where the crystals hardly bond.", "The joined cell has next to no gap in r²SCAN, so the offsets depend on how the states there are filled.", "The joined cell has rearranged, moving an atom of Cu in YCuS₂ by 2.4 Å, and another search could end elsewhere.", "The crystals have begun to react or mix, and the values include that. These atoms have lost at least half of their shortest bonds to their own crystal, and are bonded to the other: 1 Cu of YCuS₂ (from S to Sb) and 1 S of YCuS₂ (from Cu to Ga).", "Alone, the slab of GaSb has rearranged, moving an atom of Ga by 2.5 Å. Its bare levels are that slab's, and the work is measured against it.", "The method joins the film to the table's slab again only where under 0.5 J/m² of work is left, so this joined cell is the search's own, and may not be the lowest. A lower one would have a higher work, and could have another line-up and dipole.", "The comparison with measurements had each search's own bare slabs and joined cell, so it doesn't test a work that is found this way."], "why_null": "Values of bare_ionisation_energy_eV, bare_electron_affinity_eV, interface_dipole_eV and other_endings that aren't known to be sound are left out."}, "run_times": ["structure search with the learned potential PET-MAD and D3 (136 atoms): 359 s on 16 vCPUs (AMD EPYC).", "r²SCAN+rVV10 potentials and edges of a bulk crystal in our DFT code, 2 runs (2 to 16 atoms): 4 to 5 s each on 16 vCPUs (AMD EPYC).", "HSE06 band edges of a bulk crystal in our DFT code, 2 runs (2 to 16 atoms): 8 to 10 s each on 16 vCPUs (AMD EPYC).", "r²SCAN+rVV10 relaxation of a slab in our DFT code, 5 runs (64 to 136 atoms): 63 to 640 s each on 16 vCPUs (AMD EPYC, Intel Xeon).", "r²SCAN+rVV10 single point of a slab in our DFT code, 5 runs (64 to 136 atoms): 36 to 181 s each on 16 vCPUs (AMD EPYC, Intel Xeon).", "r²SCAN+rVV10 single point of the table's slab in our DFT code (64 atoms): 40 s on 16 vCPUs (Intel Xeon).", "HSE06 band edges of GaSb, at listed points and over the zone, in our DFT code (2 atoms): 11 s on 16 vCPUs (AMD EPYC).", "HSE06 band edges of YCuS₂, at listed points and over the zone, in our DFT code (16 atoms): 17 s on 16 vCPUs (AMD EPYC)."]}